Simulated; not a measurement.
{"material": "P-3m1 CaZn₂P₂(0001) on R-3m Bi₂Te₃(0001)", "family": "junctions of semiconductors and insulators", "design": {"substrate": "Bi2Te3", "film": "CaZn2P2", "fit": 1}, "method": "One abrupt interface between two stoichiometric slabs in vacuum, at 0 K, with the film strained to the substrate. Indices are on the axes of each space group's standard setting. Each crystal was relaxed beforehand in r²SCAN+rVV10 in VASP. The learned potential PET-MAD ranked its faces and endings, and with D3 chose the arrangement, and but for magnetic metals and some other magnets set the film's thinning and inner displacements and each slab's far face, which DFT holds as they are. r²SCAN+rVV10 in our DFT code (PAW, 480 eV, dipole correction) relaxed up to 6 Å on each side of the interface, and the same atoms of each slab alone, for up to three pairs of endings. The values are those of the pair with the highest work of separation less the cost of its two cuts, which is the potential's less what the bare slabs gain in DFT. Band edges are those of the unstrained bulk crystals in HSE06, plus any spin–orbit shift, lined up by the atoms' potentials in each slab's middle, and followed to the interface along any field there. The spin–orbit shifts of Bi₂Te₃ are HSE06's own, on that build. They're how far the whole zone's edges move, against the mean potential, when the coupling is turned on. The spin–orbit shifts of CaZn₂P₂ are from r²SCAN in VASP.", "check_against_measurements": {"summary": "The valence offsets were compared with published measurements on 103 pairs, whatever face was measured, and the conduction offsets on 40, many of them derived from measured gaps. They were 0.91 and 0.93 eV off (root mean square). Half of the valence offsets were within 0.38 eV, but 19 missed by over 1 eV, and the worst by 3.9 eV. Sorted afterwards, those with a face that is said to be made neutral by a partly filled plane, or with a warning of a field, did no better than predicting no change, and those with a gap of over 6 eV were about 1.2 eV off. The work and the dipole are unchecked. About a fifth of the library was added after this comparison: most of its magnets, ordered alloys and semimetals, every crystal of over 24 atoms, and those with Pr, Nd or a noble gas.", "properties": {"valence offset": {"bar": "missed, with a mean error in a change of 0.92 eV, against a bar of 0.35 and 1.76 for predicting no change", "least_change_taken_as_resolved": "0.95 eV"}, "conduction offset": {"bar": "missed, with a mean error in a change of 0.70 eV, against a bar of 0.35 and 1.42 for predicting no change", "least_change_taken_as_resolved": "0.95 eV"}}}, "known_limit": "Our DFT code often warns that a k-mesh, which is shifted off Γ, lacks the crystal's symmetry. For 107 bulk crystals with that warning, the HSE06 gaps were within 0.1 eV of VASP's. Its effect on the slabs is untested.", "warnings": ["Nothing tests how far the two crystals would react in time, or whether this interface could be grown. Other faces, endings or oxygen contents can give very different values."], "caution": "Some of these results are doubtful; see the notes after them.", "substrate": {"formula": "Bi2Te3", "space_group": "R-3m", "lattice_lengths_A": [4.393, 4.393, 31.582], "face": "(0001)", "cells_in_the_ending": 1, "outer_planes_before_relaxing": "Te, Bi at 1.7 Å", "on_the_relaxed_bare_face": "each element's outermost atom lies at a depth of 0.0 Å for Te and 1.7 Å for Bi", "hse06_gap_eV": 0.08, "r2scan_rvv10_gap_without_spin_orbit_coupling_eV": 0.72, "spin_orbit_coupling_included": true, "bare_ionisation_energy_eV": 5.3, "bare_electron_affinity_eV": 5.21}, "film": {"formula": "CaZn2P2", "space_group": "P-3m1", "lattice_lengths_A": [4.004, 4.004, 6.79], "face": "(0001)", "cells_in_the_ending": 1, "outer_planes_before_relaxing": "Zn, P at 0.7 Å, Ca at 2.5 Å", "on_the_relaxed_bare_face": "each element's outermost atom lies at a depth of 0.0 Å for Zn, 0.5 Å for P and 2.4 Å for Ca", "note": "The lattice lengths are the unstrained crystal's, and the bare levels the strained film's.", "hse06_gap_eV": 1.5, "r2scan_rvv10_gap_without_spin_orbit_coupling_eV": 1.08, "spin_orbit_coupling_included": true, "bare_ionisation_energy_eV": 4.51, "bare_electron_affinity_eV": 3.02}, "fit": "4 cells of CaZn₂P₂(0001) on 3 of Bi₂Te₃(0001), with [2-1-10] along [10-10], in 50.1 Å² and 125 atoms; the film is strained by −5.0% and −5.0% in the plane and +2.9% along its normal", "values": {"valence_offset_eV": null, "conduction_offset_eV": null, "work_of_separation_J_per_m2": 0.41, "shortest_distance_across_A": 2.94, "interface_dipole_eV": null, "alignment": null}, "standard_errors": {"valence_offset_eV": null, "conduction_offset_eV": null, "interface_dipole_eV": null}, "definitions": {"valence_offset_eV": "The film's valence edge less the substrate's.", "conduction_offset_eV": "The film's conduction edge less the substrate's.", "work_of_separation_J_per_m2": "The energy to part the interface into two relaxed slabs, with the film still strained.", "shortest_distance_across_A": "The shortest distance between an atom of the substrate and one of the film.", "interface_dipole_eV": "How far joining raises the film's levels against the substrate's, from where a common vacuum level puts them.", "standard_errors": "Rough allowances for tied endings, a field in a slab, charge in r²SCAN's bands or a semimetal's gap on the k-mesh. They aren't statistical, and leave out the method's own error."}, "search": ["the learned potential PET-MAD, with D3's dispersion, relaxed 32 placings, and has a work of separation of 0.57 J/m² for this one", "Bi₂Te₃ ends, before relaxing and in one cell of its face, in Te, Bi at 1.7 Å", "CaZn₂P₂ ends, before relaxing and in one cell of its face, in Zn, P at 0.7 Å, Ca at 2.5 Å"], "other_endings": [], "bonding": "shortest distance across 2.94 Å (Zn–Te, the film's atom first); contacts within 1.17 times their covalent radii and 0.7 Å of both atoms' shortest: Zn–Te 4.0 per nm² at 2.94–2.96 Å", "structure": {"cell_A": [[0.0, 7.609, 0.0], [-6.59, -3.805, 0.0], [0.0, 0.0, 71.68]], "symbols": "Te Bi Te Bi Te Te Bi Te Bi Te Te Bi Te Bi Te Te Bi Te Bi Te Te Bi Te Bi Te Te Bi Te Bi Te Te Bi Te Bi Te Te Bi Te Bi Te Te Bi Te Bi Te Zn P Ca P Zn Zn P Ca P Zn Zn P Ca P Zn Zn P Ca P Zn Zn P Ca P Zn Zn P Ca P Zn Zn P Ca P Zn Zn P Ca P Zn Zn P Ca P Zn Zn P Ca P Zn Zn P Ca P Zn Zn P Ca P Zn Zn P Ca P Zn Zn P Ca P Zn Zn P Ca P Zn Zn P Ca P Zn", "substrate_atoms": 45, "positions_from_the_learned_potential_A": [[-4.39, 0.0, 7.26], [-2.19, 1.27, 8.97], [-4.39, 2.54, 11.03], [-4.39, 0.0, 13.07], [-2.2, 1.27, 14.79], [-4.39, 2.54, 17.8], [-2.2, 3.8, 19.52], [-2.2, 1.27, 21.56], [-4.39, 2.54, 23.6], [-2.2, 3.8, 25.32], [-2.2, 1.27, 28.33], [-4.39, 2.54, 30.05], [-4.38, 0.04, 32.12], [-2.23, 1.28, 34.13], [-4.46, 2.63, 35.89], [-6.58, -3.8, 7.26], [-4.39, -2.53, 8.97], [-6.59, -1.26, 11.03], [-6.59, -3.8, 13.07], [-4.39, -2.54, 14.79], [-6.59, -1.27, 17.8], [-4.39, -0.0, 19.52], [-4.39, -2.54, 21.56], [-6.59, -1.27, 23.6], [-4.39, -0.0, 25.32], [-4.39, -2.54, 28.33], [-0.0, 2.54, 30.05], [-0.07, 0.01, 32.11], [-4.41, 5.05, 34.11], [-6.51, -1.24, 35.85], [-2.19, 3.81, 7.26], [-6.58, 1.27, 8.97], [-2.19, -1.26, 11.03], [-2.2, 3.8, 13.07], [-0.0, 5.07, 14.79], [-2.2, -1.27, 17.8], [-0.0, -0.0, 19.52], [-0.0, 5.07, 21.56], [-2.2, -1.27, 23.6], [-0.0, -0.0, 25.32], [-6.59, 1.27, 28.33], [-2.2, -1.27, 30.05], [-2.18, 3.77, 32.13], [-6.58, 1.27, 34.16], [-2.25, 6.24, 35.84], [-1.37, -0.47, 64.42], [-2.47, 1.43, 63.98], [-3.57, -0.47, 62.02], [-1.37, -0.47, 60.21], [-2.47, 1.44, 59.44], [-1.37, -0.47, 57.67], [-2.47, 1.44, 56.9], [-3.57, -0.47, 55.06], [-1.37, -0.47, 53.22], [-2.47, 1.44, 52.45], [-1.37, -0.47, 50.68], [-2.47, 1.44, 49.91], [-3.57, -0.47, 48.07], [-1.37, -0.47, 46.23], [-2.47, 1.44, 45.46], [-1.37, -0.47, 43.69], [-2.47, 1.44, 42.93], [-3.55, -0.5, 41.07], [-1.31, -0.44, 39.24], [-2.48, 1.44, 38.73], [-1.37, 3.33, 64.42], [-2.47, 5.24, 63.98], [-3.57, 3.34, 62.02], [-1.37, 3.34, 60.21], [-2.47, 5.24, 59.44], [-1.37, 3.34, 57.67], [-2.47, 5.24, 56.9], [-3.57, 3.34, 55.06], [-1.37, 3.34, 53.22], [-2.47, 5.24, 52.45], [-1.37, 3.34, 50.68], [-2.47, 5.24, 49.91], [-3.57, 3.34, 48.07], [-1.37, 3.34, 46.23], [-2.47, 5.24, 45.46], [-1.37, 3.34, 43.69], [-2.47, 5.23, 42.94], [-3.59, 3.33, 41.07], [-1.41, 3.38, 39.22], [-2.46, 5.3, 38.52], [-4.67, -2.37, 64.42], [-5.76, -0.47, 63.98], [-0.27, 1.43, 62.02], [-4.66, -2.37, 60.21], [-5.76, -0.47, 59.44], [-4.67, -2.37, 57.67], [-5.76, -0.47, 56.9], [-0.27, 1.44, 55.06], [-4.66, -2.37, 53.22], [-5.76, -0.47, 52.45], [-4.67, -2.37, 50.68], [-5.76, -0.47, 49.91], [-0.27, 1.44, 48.07], [-4.66, -2.37, 46.23], [-5.76, -0.47, 45.46], [-4.67, -2.37, 43.69], [-5.76, -0.46, 42.94], [-0.25, 1.46, 41.07], [-4.64, -2.38, 39.21], [-5.81, -0.53, 38.54], [-4.67, 1.43, 64.42], [-5.76, 3.34, 63.98], [-0.27, 5.24, 62.02], [-4.66, 1.43, 60.21], [-5.76, 3.34, 59.44], [-4.67, 1.44, 57.67], [-5.76, 3.34, 56.9], [-0.27, 5.24, 55.06], [-4.66, 1.44, 53.22], [-5.76, 3.34, 52.45], [-4.67, 1.44, 50.68], [-5.76, 3.34, 49.91], [-0.27, 5.24, 48.07], [-4.66, 1.44, 46.23], [-5.76, 3.34, 45.46], [-4.67, 1.44, 43.69], [-5.77, 3.34, 42.94], [-0.28, 5.24, 41.07], [-4.69, 1.36, 39.26], [-5.7, 3.31, 38.6]], "relaxed_positions_A": [[-4.39, 0.0, 7.26], [-2.19, 1.27, 8.97], [-4.39, 2.54, 11.03], [-4.39, 0.0, 13.07], [-2.2, 1.27, 14.79], [-4.39, 2.54, 17.8], [-2.2, 3.8, 19.52], [-2.2, 1.27, 21.56], [-4.39, 2.54, 23.6], [-2.2, 3.8, 25.32], [-2.2, 1.27, 28.33], [-4.39, 2.54, 30.05], [-4.38, 0.04, 32.1], [-2.22, 1.29, 34.09], [-4.43, 2.61, 35.85], [-6.58, -3.8, 7.26], [-4.39, -2.53, 8.97], [-6.59, -1.26, 11.03], [-6.59, -3.8, 13.07], [-4.39, -2.54, 14.79], [-6.59, -1.27, 17.8], [-4.39, 0.0, 19.52], [-4.39, -2.54, 21.56], [-6.59, -1.27, 23.6], [-4.39, 0.0, 25.32], [-4.39, -2.54, 28.33], [0.0, 2.54, 30.05], [-0.05, 0.0, 32.09], [-4.4, 5.07, 34.09], [-6.53, -1.26, 35.84], [-2.19, 3.81, 7.26], [-6.58, 1.27, 8.97], [-2.19, -1.26, 11.03], [-2.2, 3.8, 13.07], [0.0, 5.07, 14.79], [-2.2, -1.27, 17.8], [0.0, 0.0, 19.52], [0.0, 5.07, 21.56], [-2.2, -1.27, 23.6], [0.0, 0.0, 25.32], [-6.59, 1.27, 28.33], [-2.2, -1.27, 30.05], [-2.18, 3.77, 32.11], [-6.58, 1.27, 34.14], [-2.25, 6.27, 35.83], [-1.36, -0.48, 64.45], [-2.46, 1.42, 64.01], [-3.56, -0.48, 62.06], [-1.36, -0.48, 60.24], [-2.46, 1.42, 59.47], [-1.36, -0.48, 57.71], [-2.46, 1.42, 56.93], [-3.56, -0.48, 55.09], [-1.36, -0.48, 53.26], [-2.46, 1.42, 52.48], [-1.36, -0.48, 50.72], [-2.46, 1.42, 49.94], [-3.56, -0.48, 48.1], [-1.36, -0.48, 46.27], [-2.46, 1.42, 45.49], [-1.36, -0.48, 43.73], [-2.46, 1.42, 42.96], [-3.55, -0.5, 41.12], [-1.32, -0.45, 39.27], [-2.47, 1.43, 38.75], [-1.36, 3.32, 64.45], [-2.46, 5.23, 64.01], [-3.56, 3.32, 62.06], [-1.36, 3.32, 60.24], [-2.46, 5.23, 59.47], [-1.36, 3.33, 57.71], [-2.46, 5.23, 56.93], [-3.56, 3.33, 55.09], [-1.36, 3.33, 53.26], [-2.46, 5.23, 52.48], [-1.36, 3.33, 50.72], [-2.46, 5.23, 49.94], [-3.56, 3.33, 48.1], [-1.36, 3.33, 46.27], [-2.46, 5.23, 45.49], [-1.36, 3.33, 43.73], [-2.46, 5.23, 42.97], [-3.57, 3.33, 41.12], [-1.4, 3.36, 39.23], [-2.45, 5.29, 38.59], [-4.66, -2.38, 64.45], [-5.76, -0.48, 64.01], [-0.26, 1.42, 62.06], [-4.66, -2.38, 60.24], [-5.75, -0.48, 59.47], [-4.66, -2.38, 57.71], [-5.76, -0.48, 56.93], [-0.26, 1.42, 55.09], [-4.66, -2.38, 53.26], [-5.75, -0.48, 52.48], [-4.66, -2.38, 50.72], [-5.76, -0.48, 49.94], [-0.26, 1.42, 48.1], [-4.66, -2.38, 46.27], [-5.75, -0.48, 45.49], [-4.66, -2.38, 43.73], [-5.75, -0.47, 42.97], [-0.25, 1.45, 41.12], [-4.64, -2.38, 39.21], [-5.79, -0.52, 38.6], [-4.66, 1.42, 64.45], [-5.76, 3.32, 64.01], [-0.26, 5.23, 62.06], [-4.66, 1.42, 60.24], [-5.75, 3.33, 59.47], [-4.66, 1.42, 57.71], [-5.76, 3.33, 56.93], [-0.26, 5.23, 55.09], [-4.66, 1.42, 53.26], [-5.75, 3.33, 52.48], [-4.66, 1.42, 50.72], [-5.76, 3.33, 49.94], [-0.26, 5.23, 48.1], [-4.66, 1.42, 46.27], [-5.75, 3.33, 45.49], [-4.66, 1.42, 43.73], [-5.76, 3.33, 42.96], [-0.27, 5.23, 41.11], [-4.68, 1.37, 39.26], [-5.71, 3.31, 38.67]], "largest_force_eV_per_A": 0.007}, "notes_on_the_results": {"warnings": ["Spin–orbit coupling may close or invert Bi₂Te₃'s gap, so its edges may be out by a few tenths of an eV.", "In the slab of CaZn₂P₂, the elements' potentials have shifted from the bulk's by amounts that differ by 0.37 eV, and their mean places its edges.", "The comparison with measurements had no search of the whole zone, and took every spin–orbit shift from r²SCAN, so it doesn't test how the edges of Bi₂Te₃ are found here."], "why_null": "Values of valence_offset_eV, conduction_offset_eV, interface_dipole_eV and alignment that aren't known to be sound are left out."}, "run_times": ["structure search with the learned potential PET-MAD and D3 (125 atoms): 214 s on 16 vCPUs (Intel Xeon).", "r²SCAN+rVV10 potentials and edges of a bulk crystal in our DFT code, 2 runs (5 atoms): 6 to 7 s each on 16 vCPUs (AMD EPYC).", "HSE06 band edges of a bulk crystal in our DFT code, 2 runs (5 atoms): 8 to 10 s each on 16 vCPUs (AMD EPYC).", "r²SCAN+rVV10 relaxation of a slab in our DFT code, 3 runs (45 to 125 atoms): 37 to 2,327 s each on 16 vCPUs (AMD EPYC, Intel Xeon).", "r²SCAN+rVV10 single point of a slab in our DFT code, 3 runs (45 to 125 atoms): 23 to 339 s each on 16 vCPUs (AMD EPYC).", "HSE06 band edges of Bi₂Te₃, at listed points and over the zone, in our DFT code (5 atoms): 14 s on 16 vCPUs (AMD EPYC).", "HSE06 band edges of Bi₂Te₃ over the zone, without and with spin–orbit coupling, each started from r²SCAN, in our DFT code (5 atoms): 174 s on 16 vCPUs (Intel Xeon).", "HSE06 band edges of CaZn₂P₂, at listed points and over the zone, in our DFT code (5 atoms): 12 s on 16 vCPUs (Intel Xeon)."]}